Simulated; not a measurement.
{"material": "amorphous Si₅₉Al₂₇Y₁₄ oxynitride with 18% N", "family": "silicate, aluminate and oxynitride glasses", "design": {"Al": 27, "Mg": 0, "Sr": 0, "La": 0, "Y": 14, "Sc": 0, "Ta": 0, "Ti": 0, "nitrogen": 18}, "nominal_atomic_percent": {"Si": 22.29, "Al": 10.2, "Y": 5.29, "O": 51.02, "N": 11.2}, "method": "One small cell of this glass, which a learned potential quenched from the melt. r²SCAN in the DFT code relaxed the atoms without spin, in a cell whose volume the potential had set, and HSE06 was run on the result. A gap lies between a cell's highest filled and lowest empty levels at Γ, so tail and defect states count. The formation energy is from the elements' crystals and O₂ and N₂ molecules, with no correction. The quench is many orders of magnitude faster than any real melt's, and the glass has no hydrogen or pores, so a deposited film may be denser or lighter. This composition may crystallise, unmix or lose nitrogen when it is really melted.", "check_against_measurements": "None of these values has been checked against measurements.", "atoms_in_the_cell": {"Al": 8, "N": 9, "O": 42, "Si": 18, "Y": 5}, "shows_crystalline_order": false, "formation_energy_ev_per_atom": -2.728, "r2scan_gap_ev": 3.376, "hse06_gap_ev": 4.288, "relaxation": {"converged": true, "steps": 8, "energy_change_ev": -0.113, "largest_force_left_ev_per_angstrom": 0.02}, "structure_from_the_learned_potential": {"cubic_cell_side_angstrom": 10.21, "positions_angstrom": {"Al": [[2.049, 1.797, 7.964], [0.771, 3.333, 3.501], [2.385, 5.891, 7.707], [0.352, 6.763, 9.85], [4.504, 0.163, 7.442], [3.878, 3.5, 3.331], [2.138, 5.555, 1.764], [2.995, 0.623, 0.222]], "N": [[6.138, 0.552, 6.62], [2.425, 9.968, 3.538], [7.655, 8.758, 1.311], [8.17, 2.073, 7.806], [9.01, 0.577, 0.645], [0.357, 9.203, 2.497], [9.24, 6.327, 8.636], [7.869, 5.826, 1.266], [0.512, 5.569, 1.018]], "O": [[2.064, 6.832, 9.136], [5.47, 3.231, 2.5], [3.44, 5.114, 0.688], [2.958, 6.908, 6.48], [6.834, 3.041, 5.297], [3.921, 10.147, 9.108], [6.995, 8.627, 5.292], [8.823, 3.705, 0.281], [3.498, 9.768, 5.895], [2.795, 9.222, 0.951], [5.328, 6.125, 9.455], [0.077, 8.401, 0.078], [1.801, 1.655, 9.712], [8.891, 6.815, 5.896], [2.258, 4.01, 2.765], [3.586, 4.629, 8.179], [5.774, 6.871, 2.59], [6.554, 6.088, 4.997], [4.478, 7.629, 4.672], [9.429, 4.003, 2.859], [0.815, 5.594, 6.85], [0.319, 1.661, 3.384], [6.854, 0.006, 9.167], [6.557, 4.194, 7.495], [8.265, 7.298, 3.437], [4.729, 8.436, 7.473], [0.904, 0.558, 7.53], [3.709, 2.101, 4.476], [9.029, 4.055, 6.269], [0.973, 3.205, 7.748], [3.655, 1.823, 7.306], [3.897, 1.669, 1.262], [0.501, 8.174, 7.098], [8.667, 9.733, 7.264], [5.32, 3.474, 10.022], [0.151, 9.941, 5.181], [6.537, 1.35, 1.189], [2.437, 7.166, 2.469], [7.709, 0.714, 4.216], [1.179, 3.636, 5.156], [4.417, 4.912, 4.29], [5.228, 0.045, 4.066]], "Si": [[3.696, 0.429, 4.413], [5.289, 2.416, 1.089], [0.007, 9.688, 6.769], [2.04, 8.732, 2.337], [0.402, 4.02, 6.476], [9.471, 9.223, 1.177], [5.235, 6.334, 4.056], [7.407, 0.077, 0.502], [9.257, 4.869, 1.41], [7.36, 7.198, 2.069], [0.71, 0.136, 3.723], [7.708, 7.248, 4.932], [4.37, 4.811, 9.647], [7.463, 0.547, 7.709], [6.57, 10.17, 5.044], [9.827, 6.806, 7.187], [3.921, 8.099, 6.096], [7.669, 3.256, 6.712]], "Y": [[3.924, 7.958, 9.556], [4.804, 3.423, 6.322], [7.449, 5.247, 9.316], [7.647, 2.524, 3.256], [9.791, 2.078, 9.444]]}}, "structure_relaxed_by_dft": {"cubic_cell_side_angstrom": 10.21, "positions_angstrom": {"Al": [[2.039, 1.796, 7.948], [0.756, 3.315, 3.507], [2.38, 5.895, 7.721], [0.33, 6.717, 9.872], [4.536, 0.17, 7.446], [3.871, 3.486, 3.308], [2.105, 5.508, 1.738], [2.99, 0.645, 0.206]], "N": [[6.157, 0.586, 6.615], [2.444, 9.935, 3.52], [7.667, 8.786, 1.297], [8.193, 2.105, 7.821], [9.054, 0.577, 0.603], [0.352, 9.19, 2.492], [9.234, 6.277, 8.64], [7.893, 5.891, 1.275], [0.49, 5.466, 0.99]], "O": [[2.069, 6.812, 9.166], [5.464, 3.241, 2.477], [3.427, 5.029, 0.705], [2.982, 6.908, 6.504], [6.849, 3.042, 5.298], [3.953, 10.161, 9.12], [6.973, 8.635, 5.32], [8.684, 3.7, 0.346], [3.542, 9.771, 5.888], [2.759, 9.244, 0.92], [5.287, 6.12, 9.482], [0.048, 8.346, 0.099], [1.804, 1.679, 9.7], [8.868, 6.827, 5.914], [2.244, 3.996, 2.782], [3.58, 4.619, 8.171], [5.781, 6.899, 2.593], [6.561, 6.097, 4.98], [4.478, 7.628, 4.675], [9.403, 3.974, 2.883], [0.825, 5.598, 6.846], [0.366, 1.636, 3.378], [6.866, 0.023, 9.157], [6.537, 4.199, 7.479], [8.274, 7.362, 3.445], [4.743, 8.454, 7.488], [0.945, 0.532, 7.509], [3.713, 2.086, 4.46], [9.018, 4.089, 6.279], [0.959, 3.208, 7.748], [3.665, 1.827, 7.31], [3.897, 1.679, 1.259], [0.482, 8.164, 7.139], [8.677, 9.755, 7.256], [5.323, 3.466, 10.0], [0.155, 9.899, 5.175], [6.55, 1.371, 1.171], [2.424, 7.15, 2.37], [7.755, 0.7, 4.223], [1.152, 3.621, 5.162], [4.422, 4.914, 4.261], [5.263, 0.063, 4.04]], "Si": [[3.72, 0.405, 4.386], [5.289, 2.418, 1.072], [0.016, 9.68, 6.77], [2.025, 8.717, 2.307], [0.392, 4.028, 6.481], [9.475, 9.225, 1.166], [5.247, 6.341, 4.047], [7.439, 0.104, 0.484], [9.216, 4.855, 1.443], [7.366, 7.249, 2.083], [0.723, 0.104, 3.726], [7.705, 7.266, 4.935], [4.351, 4.792, 9.654], [7.488, 0.579, 7.709], [6.586, 10.184, 5.047], [9.808, 6.801, 7.2], [3.941, 8.098, 6.117], [7.674, 3.276, 6.719]], "Y": [[3.917, 7.974, 9.583], [4.813, 3.428, 6.322], [7.422, 5.254, 9.357], [7.622, 2.509, 3.259], [9.799, 2.183, 9.494]]}}, "run_times": ["a learned potential's quench at 7 K/ps in LAMMPS, 4 melts to a run, 4 runs (400 to 402 atoms): 4,199 to 4,332 s each on 4 vCPUs (AMD EPYC).", "a learned potential's quench of 6 small cells in LAMMPS (82 atoms): 236 s on 4 vCPUs (AMD EPYC).", "r²SCAN relaxation, 6 runs (82 atoms): 40 to 73 s each on 16 vCPUs (AMD EPYC, Intel Xeon).", "r²SCAN single point, 6 runs (82 atoms): 6 to 14 s each on 16 vCPUs (AMD EPYC, Intel Xeon).", "HSE06 single point, 6 runs (82 atoms): 13 to 26 s each on 16 vCPUs (AMD EPYC, Intel Xeon)."]}